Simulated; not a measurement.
{"formula": "La3AuGeSe7", "space_group": "P6_3", "property": "effective masses", "method": {"name": "r²SCAN+rVV10 without spin–orbit coupling or phonons, as the bare bands' conductivity masses, averaged over each edge's carriers at 300 K", "program": "The DFT code and BoltzTraP2 26.3.1", "known_error": "In our tests against HSE06 with spin–orbit coupling, r²SCAN's mean masses were 8% off for the electrons of 12 semiconductors and 13% off for the holes of nine, which were mostly too light."}, "notes": ["A carrier's mass is the harmonic mean over directions.", "The distance to the next band is the least at one k-point, among the states within 0.1 eV of the edge.", "Spin–orbit coupling on its heavy atoms can change the masses markedly.", "Coordinates of k are in the reciprocal axes of the conventional cell.", "The remaining notes are on the crystal's structure and ground state.", "The gap in r²SCAN+rVV10 is typically 20 to 30% too narrow, by our tests."], "structure": {"cell": {"a": 10.788, "c": 6.163}, "sites": [["La", "6c", 0.1288, 0.3564, 0], ["Au", "2a", 0, 0, 0.0261], ["Ge", "2b", "1/3", "2/3", 0.4133], ["Se", "2b", "1/3", "2/3", 0.7911], ["Se", "6c", 0.0967, 0.2679, 0.5142], ["Se", "6c", 0.1025, 0.5812, 0.2606]], "relaxed_in": "r²SCAN+rVV10", "starting_structure": "a guess, made by putting other elements into another crystal's structure, and relaxing or resizing it with learned potentials"}, "values": {"electron_mass_mₑ": 0.65, "electron_masses_by_direction_mₑ": {"in the ab plane": 0.75, "along c": 0.51}, "electron_density_of_states_mass_mₑ": 1.0, "effective_density_of_conduction_states_at_300_K_per_cm3": 2.5e+19, "conduction_bottom_at": "near k = (0, 0, 0.33)", "distance_to_the_next_conduction_band_eV": 0.33, "hole_mass_mₑ": 1.1, "hole_masses_by_direction_mₑ": {"in the ab plane": 0.8, "along c": 3.8}, "hole_density_of_states_mass_mₑ": 2.0, "effective_density_of_valence_states_at_300_K_per_cm3": 6.9e+19, "valence_top_at": "near k = (0, 0, 0.33)", "distance_to_the_next_valence_band_eV": 0.0}, "ground_state": {"method": "r²SCAN+rVV10", "program": "dft", "energy_above_hull_meV_per_atom": 0, "magnetic_order": "none"}, "run_times": {"this_property": ["r²SCAN+rVV10 single point with band energies, 6 runs (24 atoms, 36 k-points): from 19 s (bands at 16 k-points) to 4.7 min (bands at 320 k-points) on 16 vCPUs (AMD EPYC), summing to 14 min.", "r²SCAN+rVV10 single point with band energies (24 atoms, 36 k-points, bands at 1 k-point): 37 s on 4 vCPUs (AMD EPYC).", "BoltzTraP2, band interpolation and Boltzmann transport (24 atoms, 9 bands, 394 irreducible k-points): 12 s on 4 vCPUs (AMD EPYC).", "Together these used 3.8 vCPU-hours."]}}